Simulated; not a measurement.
{"formula": "BaRhF6", "space_group": "R-3", "property": "magnetic ordering temperature, exchange couplings and magnons", "method": {"name": "r²SCAN fit to collinear orders' energies, with a classical Monte Carlo", "program": "The DFT code and UppASD 6.0.2", "known_error": "On insulators in our tests, it came within a quarter of the measured ordering temperature for 8 of 17, and was mostly too high."}, "notes": ["These values belong to the calculated collinear order, which may well not be the real one, and another order would have others.", "The couplings are from the energies of collinear orders, with the relaxed crystal held. 16 runs were made, in cells of up to 32 atoms. The k-meshes have 40 to 100 points. The order's distortion, which is averaged out of the structure, is left out of these runs too. It lowers the calculated order, so the model can understate that order's stability and its ordering temperature.", "The Curie–Weiss temperature is much rougher than an ordering temperature, and can have the wrong sign where couplings compete.", "With the same couplings, quantum spins S would have mean-field and Curie–Weiss temperatures (S + 1)/S times as large as these classical ones.", "The remaining notes are on the crystal's structure and ground state.", "r²SCAN can choose the wrong magnetic order, or give one to a crystal that really has none."], "caution": "Some of these results are doubtful; see the notes after them.", "structure": {"cell": {"a": 7.378, "c": 7.194}, "sites": [["Ba", "3a", 0, 0, 0], ["Rh", "3b", 0, 0, 0.5], ["F", "18f", 0.0694, 0.2315, 0.6629]], "relaxed_in": "r²SCAN", "starting_structure": "a guess, made by putting other elements into another crystal's structure, and relaxing or resizing it with learned potentials"}, "values": {"curie_temperature_K": null}, "ground_state": {"method": "r²SCAN", "program": "dft", "energy_above_hull_meV_per_atom": 0, "magnetic_order": "ferromagnetic", "kind_of_order_is_decided_in_this_method": false}, "notes_on_the_results": {"notes": ["Those differ slightly, which adds to the error of any difference between the runs, and can by itself fail a check.", "The fit is too poor for any of the figures below to be given as a value. Such a misfit comes from couplings of more than two spins, from orbitals that are filled differently in different orders, or from longer couplings than could be fitted.", "They are fitted to E = −Σ J e·e over pairs of unit vectors, so a positive J favours parallel spins. There are 5 couplings, out to 8.9 Å, which take in those of longer bonds. Of the couplings, 3 are too small to tell from none, and taken as none. The fit misses the energies by 4.6 meV per spin, where those energies span 32 meV per spin. The spins are Rh 1.0 μB, by the orders' net moments.", "The chief couplings in meV, each with the first atom's number of such neighbours: Rh–Rh +4.29 (6 at 4.89 Å), −3.66 (6 at 7.38 Å).", "All of one atom's couplings add up to: Rh +3.80 meV.", "Cooled in UppASD, the model ends in a spiral or canted state, 6.1 meV per spin below this order. That gain is 76.3% of the cooled state's energy. In that state the Rh–Rh pairs at 4.89 Å that are parallel in this order have a mean cosine of +0.40, and the Rh–Rh pairs at 7.38 Å that are parallel in this order have a mean cosine of −0.26. The gain is under twice what the fit misses its own energies by, so it doesn't show which state is really lower.", "In a classical Monte Carlo (UppASD) the cooled state orders at 27 K, against 62 K in mean field. That state isn't the collinear order that was calculated. In one direction its order has next to no stiffness, since its layers or chains are hardly coupled or since couplings cancel, and a lone layer or chain of such spins never quite orders. So the Monte Carlo's figure is only an estimate: the temperature at which the order spreads across the finite sample that was simulated, or across one of its layers. Whether and where the real crystal orders would depend on its anisotropy and on quantum fluctuations, which are left out. The Curie–Weiss temperature is +15 K for these classical spins.", "The remaining notes are on the crystal's structure and ground state.", "The magnetic order is undecided, since the lowest states are too close to rank with confidence.", "A distortion to a lower symmetry strains the crystal by up to 2.1% and shifts atoms by up to 0.02 Å, which is averaged out in the structure that is given.", "Without a U, the gap in r²SCAN of a compound with moments on an open d shell can be several times too narrow.", "The ground state leaves out spin–orbit coupling, which is strong on Rh, and can change or remove the moments, and with them the order and any gap."]}, "run_times": {"this_property": ["r²SCAN single point, 12 runs (spin-polarised): from 14 s (32 atoms, 40 k-points) to 37 s (32 atoms, 48 k-points) on 16 vCPUs (AMD EPYC), summing to 4.6 min.", "r²SCAN single point, 2 runs (16 atoms, 80 k-points, spin-polarised): 17 to 21 s each on 4 vCPUs (AMD EPYC).", "r²SCAN single point, 2 runs (32 atoms, 49 k-points, spin-polarised): 18 to 24 s each on 16 vCPUs (AMD EPYC).", "UppASD, classical Heisenberg Monte Carlo temperature scan with the model's ground state (1 spin and 6 couplings per cell, supercells of some thousands of spins): 92 s on 16 vCPUs (AMD EPYC).", "Together these used 1.9 vCPU-hours."]}}